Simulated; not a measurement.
{"property": "nucleation of a metal on a surface: a small cluster, flat against heaped", "metal": "Mg", "atoms": 5, "substrate": "bare MgO(100)", "series": ["Mg clusters on bare MgO(100), by the number of atoms", "Clusters of 5 atoms on bare MgO(100), by the metal", "Clusters of 5 Mg atoms, by the substrate"], "slab": "The slab was cut from the bulk crystal, with 3 planes, of which the lowest is held. Its back is bare and relaxed. Its cell has 96 atoms.", "method": "Plane-wave PAW DFT, with a dipole correction, a 2×2 k-mesh shifted off Γ and 0.03 eV of Gaussian smearing, from which the energies are extrapolated to none. r²SCAN+rVV10 (cutoff 570 eV) chose the structures. PBEsol (510 eV) and rev-vdW-DF2 (510 eV) relaxed those again wherever they give a value, with no wider search. All are on r²SCAN+rVV10's lattice. In the DFT code each final energy had a search for lower electronic states with collinear spins, which doesn't try every magnetic order. There is no spin–orbit, zero-point or thermal term, and no vibrations were calculated. The free atom is in each method's lowest state, which needn't be the real atom's.", "search": "The learned potentials PET-MAD-S v1.6.0 and PET-OMat-S v1.0.0 (with D3) and a third one relaxed 470 random, grown and altered starts, and any that split or came within 4.3 Å of its periodic image was dropped. r²SCAN+rVV10 at 450 eV on a 1×1 k-mesh shifted off Γ began to relax 21 of their low structures, and went on with 8, of which 3 had the full settings. A potential also chose some of the relaxations' steps, but every structure here ends on DFT's own forces (at most 0.06 eV/Å, or 0.08 in the other relaxed methods).", "definitions": "A cluster is heaped if an atom sits on top of others, or stands over 1.2 Å above one and clearly further from the slab, so an upright one counts. Any other is called flat, and can be tilted, puckered or even three-dimensional. Either may be a saddle. One under which a bond of the slab has parted counts apart, as reacted. Reactions, alloying and defects weren't searched for. But for their difference, the energies are of the lower of flat and heaped, and a positive binding is a gain.", "known_errors": "This method missed our own marks against measurements. In r²SCAN+rVV10, dimers' binding on metals had a median error of 47% (0.09 eV; always guessing the measured median gives 34%), too strong in 6 of 14, with the right sign in 10 of 11 changes over 0.1 eV. Lone atoms' binding, nearly all on metals, had a median error of 26% (0.53 eV; always guessing the measured median gives 15%), too strong in 21 of 26, with the right sign in 48 of 62 changes over 0.1 eV. Whether the flat cluster of six is the lower gave the observed wetting in 50 of 59 pairs, and wrongly said 'wets' in 9 and 'does not wet' in 0, while guessing that metals alone are wetted gets 50. No nitride, silica or passivated face was among these. A search of twice the effort from another seed, on 25 random pairs of this sort, ended over 0.1 eV lower for 8 of 129 structures and as much higher for 1 (by at most 1.2 eV, or 11% of that one's binding against free atoms). It found 6 forms that the first hadn't, and missed 3. With a denser mesh (and a metal one layer thicker) or a wider sheet, the binding per atom of 12 clusters of four against free atoms moved by at most 0.09 eV (2%). Heaped less flat moved by at most 0.11 eV (10% of its mean size), but for one case whose new search missed the lowest heap, by 2.0 eV.", "doubts": ["Some of these results are doubtful; see the notes after them."], "energies_eV": {"heaped less flat, for the whole cluster (positive if flat is lower)": {"r²SCAN+rVV10": 0.02, "PBEsol": -0.24, "rev-vdW-DF2": -0.31}, "binding per atom, against lone adatoms": {"r²SCAN+rVV10": 0.28, "PBEsol": 0.3, "rev-vdW-DF2": 0.19}, "binding of the last atom, against a lone adatom": {"r²SCAN+rVV10": 0.36, "PBEsol": 0.37, "rev-vdW-DF2": 0.27}, "energy per atom over the bulk metal": {"r²SCAN+rVV10": 0.99, "PBEsol": 0.95, "rev-vdW-DF2": 0.82}, "binding per atom, against free atoms": {"r²SCAN+rVV10": 0.83, "PBEsol": 0.77, "rev-vdW-DF2": 0.55}, "binding against two clusters, of 3 and 2 atoms": {"r²SCAN+rVV10": 0.9, "PBEsol": 0.92, "rev-vdW-DF2": 0.72}}, "agreement_on_the_sign": {"heaped less flat, for the whole cluster (positive if flat is lower)": "too close to tell, as a value is within 0.05 eV of zero", "binding per atom, against lone adatoms": "all 3 methods agree"}, "structures_in_r²SCAN+rVV10": {"surface_cell_ang": [[11.87, 0.0], [0.0, 11.87]], "flat": {"shape": "planar", "raised_atoms": 0, "distances_between_neighbours_ang": [2.93, 2.99, 2.99, 3.02, 3.04], "each_atom's_nearest_in_the_slab_ang": ["O 2.21", "O 2.18", "O 2.21", "O 2.10", "O 2.20"], "heights_over_the_clean_slab's_highest_atom_but_H_ang": [2.28, 2.27, 2.27, 2.27, 2.26], "largest_move_of_a_slab_atom_but_H_ang": 0.17, "atoms'_Hirshfeld_moments_muB": [0.2, 0.1, 0.1, -0.3, -0.1], "moment_of_the_cell_muB": 0.0, "highest_filled_and_lowest_empty_level_on_the_mesh_from_the_vacuum_eV": [-3.74, -3.04], "binding_within_the_cluster_lifted_off_and_frozen_eV": 0.95, "binding_of_that_frozen_cluster_to_the_slab_eV": 3.2, "distance_to_its_periodic_image_ang": 5.9, "atoms_from_its_middle_ang": ["Mg -2.45 -1.22 0.01", "Mg -2.30 1.76 0.00", "Mg 0.73 1.82 0.00", "Mg 3.47 -1.18 0.00", "Mg 0.54 -1.19 -0.01"], "nearest_slab_atoms_ang": ["O 3.62 -1.17 -2.10", "O -2.35 1.80 -2.18", "O 0.64 -1.20 -2.21", "O -2.36 -1.20 -2.20", "O 0.65 1.81 -2.21", "Mg 2.16 0.35 -2.28", "Mg -0.86 0.30 -2.28", "Mg -3.86 -2.71 -2.29", "Mg 2.11 -2.75 -2.29", "Mg -0.87 -2.75 -2.27", "Mg -3.90 0.30 -2.26", "Mg 2.16 3.32 -2.29", "Mg -0.85 3.35 -2.26", "Mg -3.86 3.31 -2.30", "Mg 5.12 -2.70 -2.29", "Mg 5.12 0.35 -2.32"]}, "heaped": {"shape": "three-dimensional", "raised_atoms": 1, "distances_between_neighbours_ang": [2.9, 3.03, 3.03, 3.09, 3.09, 3.19, 3.19, 3.19, 3.19], "each_atom's_nearest_in_the_slab_ang": ["O 2.07", "Mg 3.46", "O 4.97", "O 2.07", "Mg 3.46"], "heights_over_the_clean_slab's_highest_atom_but_H_ang": [2.25, 3.3, 4.91, 2.25, 3.3], "largest_move_of_a_slab_atom_but_H_ang": 0.18, "atoms'_Hirshfeld_moments_muB": [0.0, -0.3, 0.0, 0.0, 0.3], "moment_of_the_cell_muB": 0.0, "highest_filled_and_lowest_empty_level_on_the_mesh_from_the_vacuum_eV": [-3.92, -2.72], "binding_within_the_cluster_lifted_off_and_frozen_eV": 2.17, "binding_of_that_frozen_cluster_to_the_slab_eV": 1.96, "distance_to_its_periodic_image_ang": 6.6, "atoms_from_its_middle_ang": ["Mg 0.00 1.45 -0.95", "Mg 2.64 0.00 0.10", "Mg 0.00 0.00 1.71", "Mg 0.00 -1.45 -0.95", "Mg -2.63 0.00 0.10"], "nearest_slab_atoms_ang": ["O 0.00 1.53 -3.02", "O 0.00 -1.53 -3.03", "Mg -1.58 0.00 -3.20", "Mg 1.58 0.00 -3.20", "Mg 1.53 3.02 -3.25", "Mg -1.53 -3.02 -3.25", "Mg 1.53 -3.02 -3.25", "Mg -1.53 3.02 -3.25"]}}, "lone_adatom": {"binding_against_the_free_atom_eV": {"r²SCAN+rVV10": 0.55, "PBEsol": 0.47, "rev-vdW-DF2": 0.37}, "in_r²SCAN+rVV10": {"each_atom's_nearest_in_the_slab_ang": ["O 2.09"], "heights_over_the_clean_slab's_highest_atom_but_H_ang": [2.28], "largest_move_of_a_slab_atom_but_H_ang": 0.2, "bader_charge_e": 0.21, "atoms'_Hirshfeld_moments_muB": [0.0], "moment_of_the_cell_muB": 0.0, "highest_filled_and_lowest_empty_level_on_the_mesh_from_the_vacuum_eV": [-4.01, -1.87]}}, "free_atom's_unpaired_electrons": {"r²SCAN+rVV10": 0.0, "PBEsol": 0.0, "rev-vdW-DF2": 0.0, "HSE06+D3(BJ)": 0.0}, "bulk_metal_cohesive_energy_eV": {"r²SCAN+rVV10": 1.82, "PBEsol": 1.72, "rev-vdW-DF2": 1.37}, "clean_slab_in_r²SCAN+rVV10": {"band_edges_from_the_vacuum_on_a_2x2_mesh_through_Gamma_eV": [-5.46, -1.36]}, "other_runs": "Those of the lone adatom, the clean slab and the other references are in this pair's record of two atoms, and each smaller cluster's in its own.", "notes_on_the_results": {"doubts": ["With 4 and 5 Mg a learned potential gave a lower structure that came too near its periodic image, such as an endless chain, so a larger cell may hold a lower and longer shape."]}, "run_times": ["relaxations with a learned potential, and not DFT, 5 runs (101 atoms): 1 to 20 s each on one shared H100.", "search for a cluster's structures on the learned potential PET-MAD-S v1.6.0 (101 atoms): 266 s on 8 vCPUs (Intel Xeon).", "search for a cluster's structures on the learned potential PET-OMat-S v1.0.0 (101 atoms): 249 s on 8 vCPUs (Intel Xeon).", "r²SCAN+rVV10 points of a first look at a cluster, in the DFT code, 7 runs (101 atoms): 11 to 19 s each on one H100.", "r²SCAN+rVV10 points of a first look at a cluster (first steps chosen on PET-OMat-S v1.0.0, corrected to them), in the DFT code, 8 runs (101 atoms): 19 to 22 s each on one H100.", "r²SCAN+rVV10 points of a first look at a cluster (first steps chosen on PET-MAD-S v1.6.0, corrected to them), in the DFT code, 6 runs (101 atoms): 20 to 26 s each on one H100.", "r²SCAN+rVV10 points that relax a cluster (first steps chosen on PET-OMat-S v1.0.0, corrected to them), in the DFT code, 2 runs (101 atoms): 15 to 29 s each on one H100.", "r²SCAN+rVV10 points that relax a cluster, in the DFT code, 3 runs (101 atoms): 9 to 37 s each on one H100.", "r²SCAN+rVV10 points that relax a cluster (first steps chosen on PET-MAD-S v1.6.0, corrected to them), in the DFT code, 2 runs (101 atoms): 24 to 45 s each on one H100.", "r²SCAN+rVV10 points that relax a cluster, with the search for lower states, in the DFT code, 2 runs (101 atoms): 32 to 47 s each on one H100.", "r²SCAN+rVV10 points that relax a cluster, with the search for lower states (first steps chosen on PET-MAD-S v1.6.0, corrected to them), in the DFT code (101 atoms): 68 s on one H100.", "PBEsol points that relax a cluster, with the search for lower states, in the DFT code, 2 runs (101 atoms): 22 to 24 s each on one H100.", "rev-vdW-DF2 points that relax a cluster, with the search for lower states, in the DFT code, 2 runs (101 atoms): 19 to 34 s each on one H100.", "r²SCAN+rVV10 single points of a cluster lifted off its slab, with the search for lower states, in the DFT code, 2 runs (5 atoms): 16 to 17 s each on one H100."]}